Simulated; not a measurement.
{"reaction": "PtHF5 + BH3 → PtH2F4 + BH2F", "what": "Exchange of ligands in the gas: F on Pt changes places with H on the B of BH3.", "about": "One reaction of two uncharged molecules in the gas. The first is a precursor for atomic layer or chemical vapour deposition, a fragment of one or the product of its earlier exchanges, and the other a co-reactant, etchant, by-product or radical that it may meet. Such reactions run where doses overlap, and are only analogues of those on a surface. The reaction was listed by rule, so the same pair may react faster in another way, and its molecules may never have been made. Each is taken as a monomer, though some, such as BH3 and many of Al's, dimerise. Formulas show which atoms are joined, and no multiple bonds.", "method": {"program": "PySCF 2.15.1, in Gaussian basis sets with density fitting. Elements beyond Kr have scalar-relativistic core potentials, and lighter ones no relativity.", "search": "The learned potential OrbMol-v2 searched each molecule's shapes, conformers and spins. It sought the path from random guesses with the bonds half made, and by drawing the free molecules together, and followed each saddle down on both sides. Isomers of one complex are taken to interconvert freely.", "structures": "The lowest few forms of each molecule and the lowest path's saddles were relaxed in ωB97X-D3(BJ), in def2-TZVP with def2-SVP on C and H. So were that path's intermediates, and the reactants' complex and the deepest one where the potential binds them by over 34 kJ/mol, in one whole spin. That functional also gave the harmonic vibrations (by finite differences), the dipoles, the Mayer bond orders and the Hirshfeld charges, whose free atoms are spherical, spin-restricted Hartree–Fock ones.", "energies": "Single points on those structures in def2-TZVPD, with no counterpoise correction. ωB97M-V is the main method, and each molecule has the spin that is lowest in it. Open shells are unrestricted, and so is a singlet saddle, pair's complex or molecule with a partly filled d shell, where ωB97X-D3(BJ) finds that lower. Those states were tested for stability only in that functional, from which the others start. The d⁰ molecules of Cr, Ru and Os were tested too, unless a doubt says otherwise, but are taken as open shells only where all four functionals prefer that by 8 kJ/mol or more, since exact exchange favours it. Other singlet molecules are restricted and untested. r²SCAN has no exact exchange, and usually puts barriers too low. Spin–orbit coupling is left out, but for the levels of free O, OH and halogen atoms, which are from separate first-order PBE0 runs in our DFT code.", "CCSD(T)": "On restricted Hartree–Fock orbitals with a frozen core, in def2-TZVPP, plus MP2's change on going to def2-QZVPP. It isn't extrapolated to a complete basis. Transition metals' outer s and p shells, and the d shells of Ga to Br and In to I, are correlated in these valence bases with no counterpoise correction, which overbinds their saddles and complexes (by up to 26 kJ/mol, or 39%, in a few tests in MP2).", "thermal_terms": "Ideal gases at 1 bar, of rigid rotors with unscaled harmonic vibrations, each in one conformer. The entropy of modes under about 100 cm⁻¹ is damped by Grimme's formula. All the methods share these terms.", "rates": "Transition-state theory from the free reactants over each saddle, with Eckart's tunnelling. That is in series with their meeting, as hard spheres 5 Å across, and with the products' parting, by detailed balance with such a meeting (or for a single product, with its falling apart at kT/h). They're forward rates, in the limit of high pressure, with any complex in a steady state. An error of 10 kJ/mol changes one eightfold at 300 °C. The shared entropies' error can be tenfold too, and isn't in the spread."}, "known_errors": ["Against measurements on small molecules, ωB97M-V missed three of our five marks. Its reaction enthalpies are off by 7 kJ/mol on average (8%) in 27 cases with no transition metal, which passed, and by 20 (24%) in 14 with one, which missed. Its 16 rates of abstraction are off threefold on average, which passed. Its 12 other rates are off twentyfold, and their changes between like cases by 106%, which missed. The worst are its only two of transition metals: Ti(NMe2)4 with NH3 is ten million times too slow, for no known reason, and Fe(CO)4 with H2, which changes spin, 20,000 times too fast. Its 20 activation energies are off by 7 kJ/mol (42%), which missed. In that order CCSD(T), which lacks that Ti case, is off by 6%, 16%, elevenfold, eightfold and 21%. Four more cases have no calculated rate. Nearly all the rates are of silanes and germanes, and none is of Mo, W, Ru, Rh or Ir, nor of an exchange between centres, a silylation, an addition to an oxo or a transfer of O.", "In 47 random cases with a rate, most of them small, a separate search from other random starts gave one over ten times higher in 1 (2%), by 300,000 times, and over ten times lower in 2.", "DFT refines only the potential's lowest saddle for a stage, unless that fails. "], "molecules": {"PtHF5": {"spin": "triplet", "other_spins_over_it_kJ_mol": {"singlet, as one determinant that mixes spins (⟨S²⟩ is 1.00 in ωB97M-V), so the pure spin's gap can be twice this": {"ωB97M-V": 7.3, "PW6B95-D3(BJ)": 27.7, "PBE0-D3(BJ)": 31.5, "r²SCAN-D4": 69.2}}, "reacting_bonds": ["Pt–F 1.86 Å, order 0.86"], "charges_e": ["Pt +0.90"], "dipole_D": 2.25, "symmetry_number": 1}, "BH3": {"spin": "singlet", "reacting_bonds": ["B–H 1.20 Å, order 0.98"], "charges_e": ["B +0.18"], "dipole_D": 0.0, "symmetry_number": 6}, "PtH2F4": {"spin": "singlet", "reacting_bonds": ["Pt–H 2.15 Å, order 0.00"], "charges_e": ["Pt +0.69"], "dipole_D": 2.92, "symmetry_number": 1}, "BH2F": {"spin": "singlet", "reacting_bonds": ["B–F 1.32 Å, order 1.21"], "charges_e": ["B +0.26"], "dipole_D": 0.79, "symmetry_number": 2}}, "reaction_enthalpy_at_298_K_kJ_mol": {"ωB97M-V": -640.9, "PW6B95-D3(BJ)": -605.2, "PBE0-D3(BJ)": -586.2, "r²SCAN-D4": -500.7, "CCSD(T)": -656.6, "range": "155.9 kJ/mol, 26% of their mean size", "signs": "agree"}, "of_which_zero_point_kJ_mol": 8.1, "reaction_entropy_at_298_K_J_mol_K": 14.5, "ωB97M-V_reaction_free_energy_at_1_bar_kJ_mol": {"100 °C": -646.3, "200 °C": -647.6, "300 °C": -648.7, "400 °C": -649.8}, "paths": [{"whole_spin": "singlet", "tries": 240, "path": "None was found, which doesn't show that the reaction is slow."}, {"whole_spin": "triplet", "tries": 64, "path": "The lowest found. A lower one may exist.", "stages": [{"no_barrier": "On the potential the free reactants can fall together into the products' complex with no barrier. ωB97X-D3(BJ) single points at 10 places on that approach, from -80 to -560 kJ/mol over those molecules in their lowest spins, show none over 4 kJ/mol, though one between two of them wouldn't show, and that functional and basis tend to bind more than ωB97M-V does."}], "lowest_complexes_found": [{"what": "the reactants' complex", "enthalpy_over_the_free_reactants_at_298_K_kJ_mol": {"ωB97M-V": -323.4, "PW6B95-D3(BJ)": -308.9, "PBE0-D3(BJ)": -309.8, "r²SCAN-D4": -274.1, "range": "49.3 kJ/mol, 16% of their mean size", "signs": "agree"}, "entropy_at_298_K_J_mol_K": -133.2, "parting": ["Pt–F 2.35 Å, order 0.08", "B–H 1.28 Å, order 0.67"], "forming": ["Pt–H 3.34 Å, order 0.00", "B–F 1.38 Å, order 0.91"], "charge_on_the_first_reactants_atoms_e": -0.21, "spin_on_them": 1.09}]}], "rates": {"whole_spin": "triplet", "no_saddle": "The methods enter only by the reaction's free energy, so their agreement says nothing of the rate's error.", "°C": [100, 200, 300, 400], "log10_rate_constant_cm3_per_molecule_and_s": {"hard spheres": [-9.2, -9.2, -9.1, -9.1]}, "ωB97M-V_log10_chance_per_collision": [0.0, 0.0, 0.0, 0.0], "ωB97M-V_limited_at_300_°C_by": "the reactants' meeting, so this is only a ceiling, and the need to line up can make the real rate far lower"}, "doubts": ["An open 5d shell has strong spin–orbit coupling, which is left out, and can move these energies by tens of kJ/mol.", "Some of these results are doubtful; see the notes after them."], "notes_on_the_results": {"doubts": ["CCSD(T) is unsure for PtHF5, whose T1 diagnostic is 0.069.", "In ωB97X-D3(BJ) PtHF5 has a singlet form at least 264 kJ/mol lower, in which a new F–H bond has formed, so it may not last.", "The rate is the triplet path's, which the products in their lowest spins can reach only by a change of spin. That crossing wasn't calculated, and can make it far slower, unless they can first form in that spin at little cost."]}, "run_times": ["search over shapes, conformers and spins, with the learned potential OrbMol-v2, 4 runs (4 to 7 atoms): 12 to 32 s each on 4 vCPUs (AMD EPYC).", "ωB97X-D3(BJ) relaxations and vibrations, and single points in four functionals, in PySCF, 2 runs (7 atoms): 2,722 to 4,591 s each on 16 vCPUs (AMD EPYC, Intel Xeon).", "ωB97X-D3(BJ) relaxations and vibrations, and single points in four functionals, in PySCF, 2 runs (4 atoms): 14 to 30 s each on 4 vCPUs (AMD EPYC).", "search for a reaction's path, with the learned potential OrbMol-v2, 3 runs (11 atoms): 204 to 690 s each on 16 vCPUs (AMD EPYC).", "ωB97X-D3(BJ) single points along a path, in PySCF (11 atoms): 1,373 s on 8 vCPUs (AMD EPYC).", "ωB97X-D3(BJ) relaxation of a complex, in PySCF (11 atoms): 1,205 s on 8 vCPUs (Intel Xeon).", "ωB97X-D3(BJ) relaxation of a complex, its vibrations, and single points in four functionals, in PySCF (11 atoms): 3,490 s on 8 vCPUs (AMD EPYC).", "CCSD(T) in a triple-zeta basis, and MP2 in that and a quadruple-zeta one, in PySCF (7 atoms): 5,432 s on 16 vCPUs (AMD EPYC).", "CCSD(T) in a triple-zeta basis, and MP2 in that and a quadruple-zeta one, in PySCF, 2 runs (4 atoms): 5 to 11 s each on 4 vCPUs (AMD EPYC).", "search for forms with the ligands in other places, with the learned potential OrbMol-v2 (7 atoms): 17 s on 4 vCPUs (AMD EPYC).", "CCSD(T) in a triple-zeta basis, and MP2 in that and a quadruple-zeta one, in PySCF (7 atoms): 285 s on 8 vCPUs (AMD EPYC)."]}